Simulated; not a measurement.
{"reaction": "MoI6 + H2O → MoI5(OH) + HI", "what": "Exchange of I in molybdenum hexaiodide with H2O, in the gas", "ligands": {"OH": "hydroxo"}, "about": "Each species is calculated as one uncharged molecule in vacuum, in its lowest form found, whatever its form in a real solid, liquid or vapour. Molecules are chosen to fill series, and some have never been made.", "series": ["Exchange of X in MoX6 with H2O, in the gas"], "method": {"program": "The DFT code, in Gaussian basis sets, with all electrons and scalar relativity (X2C).", "structures": "Shapes, conformers and spins were searched with the learned potential OrbMol-v2. The lowest few of each spin were then relaxed in PBE0-D3(BJ), which also gave the harmonic vibrations. That used x2c-TZVPPall on C and H, and the energies' basis on other atoms."}, "no_result": "No intact minimum of MoI6 was found: in PBE0-D3(BJ) it rearranged as it relaxed, with 2 I–I bonds formed.", "run_times": ["search over shapes, conformers and spins, with the learned potential OrbMol-v2, 4 runs (2 to 8 atoms): 10 to 25 s each on 4 vCPUs (AMD EPYC, Intel Xeon).", "PBE0-D3(BJ) relaxations and vibrations, in the DFT code, 2 runs (7 to 8 atoms): 5,183 to 6,151 s each on 8 vCPUs (AMD EPYC).", "PBE0-D3(BJ) relaxations and vibrations, in the DFT code, 2 runs (2 to 3 atoms): 7 to 9 s each on 4 vCPUs (AMD EPYC).", "single points in four functionals, with PBE0's charges and bond orders, in the DFT code, 2 runs (2 to 3 atoms): 8 to 13 s each on 4 vCPUs (AMD EPYC).", "single points in four functionals, with PBE0's charges and bond orders, in the DFT code (8 atoms): 781 s on 8 vCPUs (AMD EPYC)."]}